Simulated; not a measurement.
{"material": "P4mm PbTiO₃(100) on F-43m ZnS(110)", "family": "junctions of semiconductors and insulators", "design": {"substrate": "ZnS", "film": "PbTiO3", "fit": 1}, "method": "One abrupt interface between two stoichiometric slabs in vacuum, at 0 K, with the film strained to the substrate. Indices are on the axes of each space group's standard setting. Each crystal was relaxed beforehand in r²SCAN+rVV10 in VASP. The learned potential PET-MAD ranked its faces and endings, and with D3 chose the arrangement, and but for magnetic metals and some other magnets set the film's thinning and inner displacements and each slab's far face, which DFT holds as they are. r²SCAN+rVV10 in our DFT code (PAW, 480 eV, dipole correction) relaxed up to 6 Å on each side of the interface, and the same atoms of each slab alone, for up to three pairs of endings. The values are those of the pair with the highest work of separation less the cost of its two cuts, which is the potential's less what the bare slabs gain in DFT. Band edges are those of the unstrained bulk crystals in HSE06, plus any spin–orbit shift from r²SCAN in VASP, lined up by the atoms' potentials in each slab's middle, and followed to the interface along any field there.", "check_against_measurements": {"summary": "The valence offsets were compared with published measurements on 103 pairs, whatever face was measured, and the conduction offsets on 40, many of them derived from measured gaps. They were 0.91 and 0.93 eV off (root mean square). Half of the valence offsets were within 0.38 eV, but 19 missed by over 1 eV, and the worst by 3.9 eV. Sorted afterwards, those with a face that is said to be made neutral by a partly filled plane, or with a warning of a field, did no better than predicting no change, and those with a gap of over 6 eV were about 1.2 eV off. The work and the dipole are unchecked. About a fifth of the library was added after this comparison: most of its magnets, ordered alloys and semimetals, every crystal of over 24 atoms, and those with Pr, Nd or a noble gas.", "properties": {"valence offset": {"bar": "missed, with a mean error in a change of 0.92 eV, against a bar of 0.35 and 1.76 for predicting no change", "least_change_taken_as_resolved": "0.95 eV"}, "conduction offset": {"bar": "missed, with a mean error in a change of 0.70 eV, against a bar of 0.35 and 1.42 for predicting no change", "least_change_taken_as_resolved": "0.95 eV"}}}, "known_limit": "Our DFT code often warns that a k-mesh, which is shifted off Γ, lacks the crystal's symmetry. For 107 bulk crystals with that warning, the HSE06 gaps were within 0.1 eV of VASP's. Its effect on the slabs is untested.", "warnings": ["Nothing tests how far the two crystals would react in time, or whether this interface could be grown. Other faces, endings or oxygen contents can give very different values."], "substrate": {"formula": "ZnS", "space_group": "F-43m", "lattice_lengths_A": [5.37, 5.37, 5.37], "face": "(110)", "cells_in_the_ending": 1, "outer_planes_before_relaxing": "ZnS, ZnS at 1.9 Å", "on_the_relaxed_bare_face": "each element's outermost atom lies at a depth of 0.0 Å for S and 0.6 Å for Zn", "hse06_gap_eV": 3.4, "r2scan_rvv10_gap_without_spin_orbit_coupling_eV": 2.7, "spin_orbit_coupling_included": true, "bare_ionisation_energy_eV": 6.79, "bare_electron_affinity_eV": 3.39}, "film": {"formula": "PbTiO3", "space_group": "P4mm", "lattice_lengths_A": [3.895, 3.895, 4.133], "face": "(100)", "cells_in_the_ending": 1, "outer_planes_before_relaxing": "TiO₂, PbO at 1.9 Å", "on_the_relaxed_bare_face": "each element's outermost atom lies at a depth of 0.0 Å for O, 0.2 Å for Ti and 1.8 Å for Pb", "note": "The lattice lengths are the unstrained crystal's, and the bare levels the strained film's.", "hse06_gap_eV": 2.86, "r2scan_rvv10_gap_without_spin_orbit_coupling_eV": 2.0, "spin_orbit_coupling_included": true, "bare_ionisation_energy_eV": 6.27, "bare_electron_affinity_eV": 3.41}, "fit": "4 cells of PbTiO₃(100) on 3 of ZnS(110), with [010] along [1-10], in 61.2 Å² and 160 atoms; the film is strained by −2.5% and −2.5% in the plane and +2.4% along its normal", "values": {"valence_offset_eV": -0.21, "conduction_offset_eV": -0.76, "work_of_separation_J_per_m2": 0.68, "shortest_distance_across_A": 2.04, "interface_dipole_eV": -0.74, "alignment": "staggered (type II), with the lower conduction edge in PbTiO₃ and the higher valence edge in ZnS"}, "standard_errors": {}, "definitions": {"valence_offset_eV": "The film's valence edge less the substrate's.", "conduction_offset_eV": "The film's conduction edge less the substrate's.", "work_of_separation_J_per_m2": "The energy to part the interface into two relaxed slabs, with the film still strained.", "shortest_distance_across_A": "The shortest distance between an atom of the substrate and one of the film.", "interface_dipole_eV": "How far joining raises the film's levels against the substrate's, from where a common vacuum level puts them."}, "search": ["the learned potential PET-MAD, with D3's dispersion, relaxed 32 placings of 2 pairs of endings, and has a work of separation of 0.69 J/m² for this one", "ZnS ends, before relaxing and in one cell of its face, in ZnS, ZnS at 1.9 Å", "PbTiO₃ ends, before relaxing and in one cell of its face, in TiO₂, PbO at 1.9 Å"], "other_endings": ["in the same DFT with PbTiO₃ ending in PbO, TiO₂ at 1.9 Å, which ranks 0.30 J/m² behind: valence offset +0.52 eV, conduction offset −0.02 eV, dipole −1.27 eV and work of separation 0.40 J/m², with a bare ionisation energy of 5.00 eV for PbTiO₃ and O–Zn nearest across (its joined cell's furthest atom, of O, moved 0.65 Å; less sure, for the start of a reaction or of mixing)"], "bonding": "shortest distance across 2.04 Å (O–Zn, the film's atom first); contacts within 1.17 times their covalent radii and 0.7 Å of both atoms' shortest: O–Zn 3.3 per nm² at 2.04–2.17 Å, Ti–S 4.9 per nm² at 2.54–2.76 Å", "structure": {"cell_A": [[3.798, 0.0, 0.0], [0.0, 16.111, 0.0], [0.0, 0.0, 50.4]], "symbols": "Zn S Zn S Zn S Zn S Zn S Zn S Zn S Zn S Zn S Zn S Zn S Zn S Zn S Zn S Zn S Zn S Zn S Zn S Zn S Zn S Zn S Zn S Zn S Zn S Zn S Zn S Zn S Zn S Zn S Zn S Pb O Ti O O Pb O Ti O O Pb O Ti O O Pb O Ti O O Pb O Ti O O Pb O Ti O O Pb O Ti O O Pb O Ti O O Pb O Ti O O Pb O Ti O O Pb O Ti O O Pb O Ti O O Pb O Ti O O Pb O Ti O O Pb O Ti O O Pb O Ti O O Pb O Ti O O Pb O Ti O O Pb O Ti O O Pb O Ti O O", "substrate_atoms": 60, "positions_from_the_learned_potential_A": [[1.9, 3.07, 7.07], [3.8, 4.12, 6.51], [0.0, 16.11, 8.45], [1.9, 1.34, 8.55], [1.9, 2.7, 10.46], [0.0, 4.05, 10.41], [3.8, 5.37, 12.33], [1.9, 1.34, 12.33], [1.9, 2.69, 14.22], [3.8, 4.03, 14.22], [0.0, 0.0, 16.12], [1.9, 1.34, 16.12], [1.9, 2.69, 18.02], [0.0, 4.03, 18.02], [3.8, 0.04, 19.92], [1.9, 1.39, 19.95], [1.9, 2.8, 21.85], [3.79, 4.13, 21.98], [3.8, 0.04, 23.6], [1.9, 1.23, 23.56], [1.9, 8.44, 7.07], [3.8, 9.49, 6.51], [0.0, 5.37, 8.45], [1.9, 6.71, 8.55], [1.9, 8.07, 10.46], [0.0, 9.42, 10.41], [3.8, 10.74, 12.33], [1.9, 6.71, 12.33], [1.9, 8.06, 14.22], [3.8, 9.4, 14.22], [0.0, 5.37, 16.12], [1.9, 6.71, 16.12], [1.9, 8.06, 18.02], [0.0, 9.4, 18.02], [3.8, 5.32, 19.97], [1.9, 6.67, 19.88], [1.9, 7.97, 21.77], [0.0, 9.32, 21.71], [3.79, 5.61, 23.9], [1.9, 6.95, 23.79], [1.9, 13.81, 7.07], [3.8, 14.86, 6.51], [0.0, 10.74, 8.45], [1.9, 12.08, 8.55], [1.9, 13.44, 10.46], [0.0, 14.79, 10.41], [3.8, 16.11, 12.33], [1.9, 12.08, 12.33], [1.9, 13.43, 14.22], [3.8, 14.77, 14.22], [0.0, 10.74, 16.12], [1.9, 12.08, 16.12], [1.9, 13.43, 18.02], [0.0, 14.77, 18.02], [3.8, 10.74, 19.88], [1.9, 12.06, 19.89], [1.9, 13.45, 21.73], [3.8, 14.72, 21.8], [0.0, 10.91, 23.28], [1.9, 12.06, 23.59], [0.0, 6.78, 43.89], [1.9, 4.17, 43.89], [1.9, 4.48, 42.0], [1.89, 6.26, 41.99], [3.79, 4.13, 41.97], [0.0, 6.62, 39.95], [1.89, 4.19, 39.97], [1.9, 4.47, 37.99], [1.9, 6.24, 37.99], [3.8, 4.15, 37.99], [3.79, 6.63, 36.0], [1.9, 4.19, 36.0], [1.9, 4.47, 34.01], [1.9, 6.24, 34.01], [3.8, 4.15, 34.0], [3.79, 6.63, 32.01], [1.9, 4.19, 32.01], [1.9, 4.49, 30.07], [1.9, 6.24, 30.07], [3.8, 4.14, 30.05], [0.0, 6.62, 28.05], [1.9, 4.21, 28.09], [1.9, 4.45, 26.25], [1.9, 6.21, 26.44], [3.8, 4.43, 25.59], [0.0, 2.75, 43.89], [1.9, 0.15, 43.89], [1.9, 0.45, 42.0], [1.89, 2.23, 41.99], [3.79, 0.1, 41.97], [0.0, 2.6, 39.95], [1.89, 0.17, 39.97], [1.9, 0.45, 37.99], [1.9, 2.21, 37.99], [3.8, 0.12, 37.99], [3.79, 2.6, 36.0], [1.9, 0.16, 36.0], [1.9, 0.45, 34.01], [1.9, 2.21, 34.01], [3.8, 0.12, 34.0], [3.79, 2.6, 32.01], [1.9, 0.16, 32.01], [1.9, 0.33, 30.03], [1.9, 2.17, 30.0], [3.8, 0.18, 29.98], [0.0, 2.42, 28.26], [1.9, 0.22, 27.96], [1.9, 0.63, 26.09], [1.89, 2.36, 26.31], [3.8, 0.2, 25.8], [0.0, 14.84, 43.89], [1.9, 12.23, 43.89], [1.9, 12.53, 42.0], [1.89, 14.31, 41.99], [3.79, 12.18, 41.97], [0.0, 14.68, 39.95], [1.89, 12.25, 39.97], [1.9, 12.53, 37.99], [1.9, 14.29, 37.99], [3.8, 12.21, 37.99], [3.79, 14.69, 36.0], [1.9, 12.25, 36.0], [1.9, 12.53, 34.01], [1.9, 14.29, 34.01], [3.8, 12.21, 34.0], [3.79, 14.69, 32.01], [1.9, 12.25, 32.01], [1.89, 12.52, 30.0], [1.9, 14.34, 30.01], [3.8, 12.27, 30.04], [3.79, 14.57, 27.78], [1.9, 12.29, 28.02], [1.89, 12.53, 26.1], [1.9, 14.3, 26.07], [3.8, 12.25, 26.09], [0.0, 10.81, 43.89], [1.9, 8.2, 43.89], [1.9, 8.5, 42.0], [1.89, 10.28, 41.99], [3.79, 8.16, 41.97], [0.0, 10.65, 39.95], [1.89, 8.22, 39.97], [1.9, 8.5, 37.99], [1.9, 10.26, 37.99], [3.8, 8.18, 37.99], [3.79, 10.66, 36.0], [1.9, 8.22, 36.0], [1.9, 8.5, 34.01], [1.9, 10.26, 34.01], [3.8, 8.18, 34.0], [3.79, 10.66, 32.01], [1.9, 8.22, 32.01], [1.9, 8.56, 30.04], [1.9, 10.32, 30.05], [3.8, 8.22, 30.08], [3.79, 10.55, 27.84], [1.89, 8.32, 28.08], [1.9, 8.39, 26.13], [1.9, 10.18, 26.03], [3.8, 8.17, 26.1]], "relaxed_positions_A": [[1.9, 3.07, 7.07], [3.8, 4.12, 6.51], [0.0, 16.11, 8.45], [1.9, 1.34, 8.55], [1.9, 2.7, 10.46], [0.0, 4.05, 10.41], [3.8, 5.37, 12.33], [1.9, 1.34, 12.33], [1.9, 2.69, 14.22], [3.8, 4.03, 14.22], [0.0, 0.0, 16.12], [1.9, 1.34, 16.12], [1.9, 2.69, 18.02], [0.0, 4.03, 18.02], [3.8, 0.04, 19.93], [1.9, 1.39, 19.95], [1.9, 2.79, 21.85], [3.8, 4.13, 21.97], [3.8, 0.04, 23.63], [1.9, 1.24, 23.55], [1.9, 8.44, 7.07], [3.8, 9.49, 6.51], [0.0, 5.37, 8.45], [1.9, 6.71, 8.55], [1.9, 8.07, 10.46], [0.0, 9.42, 10.41], [3.8, 10.74, 12.33], [1.9, 6.71, 12.33], [1.9, 8.06, 14.22], [3.8, 9.4, 14.22], [0.0, 5.37, 16.12], [1.9, 6.71, 16.12], [1.9, 8.06, 18.02], [0.0, 9.4, 18.02], [3.8, 5.33, 19.97], [1.9, 6.67, 19.88], [1.9, 7.98, 21.77], [-0.0, 9.33, 21.73], [3.8, 5.61, 23.91], [1.9, 6.94, 23.78], [1.9, 13.81, 7.07], [3.8, 14.86, 6.51], [0.0, 10.74, 8.45], [1.9, 12.08, 8.55], [1.9, 13.44, 10.46], [0.0, 14.79, 10.41], [3.8, 16.11, 12.33], [1.9, 12.08, 12.33], [1.9, 13.43, 14.22], [3.8, 14.77, 14.22], [0.0, 10.74, 16.12], [1.9, 12.08, 16.12], [1.9, 13.43, 18.02], [0.0, 14.77, 18.02], [3.8, 10.74, 19.89], [1.9, 12.06, 19.89], [1.9, 13.45, 21.74], [3.8, 14.72, 21.81], [0.0, 10.89, 23.34], [1.9, 12.06, 23.59], [0.0, 6.78, 43.9], [1.9, 4.17, 43.9], [1.9, 4.48, 42.01], [1.89, 6.26, 42.0], [3.79, 4.13, 41.98], [0.0, 6.62, 39.96], [1.89, 4.19, 39.98], [1.9, 4.47, 38.0], [1.9, 6.24, 38.0], [3.8, 4.15, 38.0], [3.79, 6.63, 36.01], [1.9, 4.19, 36.01], [1.9, 4.47, 34.02], [1.9, 6.24, 34.02], [3.8, 4.15, 34.01], [3.79, 6.63, 32.02], [1.9, 4.19, 32.02], [1.9, 4.49, 30.08], [1.9, 6.25, 30.07], [3.8, 4.14, 30.04], [-0.0, 6.61, 28.05], [1.9, 4.2, 28.08], [1.9, 4.44, 26.25], [1.9, 6.2, 26.45], [3.8, 4.43, 25.58], [0.0, 2.75, 43.9], [1.9, 0.15, 43.9], [1.9, 0.45, 42.01], [1.89, 2.23, 42.0], [3.79, 0.1, 41.98], [0.0, 2.6, 39.96], [1.89, 0.17, 39.98], [1.9, 0.45, 38.0], [1.9, 2.21, 38.0], [3.8, 0.12, 38.0], [3.79, 2.6, 36.01], [1.9, 0.16, 36.01], [1.9, 0.45, 34.02], [1.9, 2.21, 34.02], [3.8, 0.12, 34.01], [3.79, 2.6, 32.02], [1.9, 0.16, 32.02], [1.9, 0.34, 30.05], [1.9, 2.17, 30.01], [3.8, 0.18, 29.98], [-0.0, 2.4, 28.27], [1.9, 0.22, 27.97], [1.9, 0.62, 26.1], [1.9, 2.35, 26.31], [3.8, 0.2, 25.8], [0.0, 14.84, 43.9], [1.9, 12.23, 43.9], [1.9, 12.53, 42.01], [1.89, 14.31, 42.0], [3.79, 12.18, 41.98], [0.0, 14.68, 39.96], [1.89, 12.25, 39.98], [1.9, 12.53, 38.0], [1.9, 14.29, 38.0], [3.8, 12.21, 38.0], [3.79, 14.69, 36.01], [1.9, 12.25, 36.01], [1.9, 12.53, 34.02], [1.9, 14.29, 34.02], [3.8, 12.21, 34.01], [3.79, 14.69, 32.02], [1.9, 12.25, 32.02], [1.9, 12.52, 30.01], [1.9, 14.34, 30.01], [3.8, 12.28, 30.04], [3.79, 14.56, 27.8], [1.9, 12.3, 28.02], [1.9, 12.55, 26.09], [1.9, 14.32, 26.06], [3.8, 12.26, 26.08], [0.0, 10.81, 43.9], [1.9, 8.2, 43.9], [1.9, 8.5, 42.01], [1.89, 10.28, 42.0], [3.79, 8.16, 41.98], [0.0, 10.65, 39.96], [1.89, 8.22, 39.98], [1.9, 8.5, 38.0], [1.9, 10.26, 38.0], [3.8, 8.18, 38.0], [3.79, 10.66, 36.01], [1.9, 8.22, 36.01], [1.9, 8.5, 34.02], [1.9, 10.26, 34.02], [3.8, 8.18, 34.01], [3.79, 10.66, 32.02], [1.9, 8.22, 32.02], [1.9, 8.56, 30.05], [1.9, 10.33, 30.06], [3.8, 8.23, 30.08], [3.79, 10.55, 27.84], [1.9, 8.32, 28.08], [1.9, 8.4, 26.13], [1.9, 10.18, 26.02], [3.8, 8.16, 26.1]], "largest_force_eV_per_A": 0.073}, "run_times": ["structure search with the learned potential PET-MAD and D3 (160 atoms): 359 s on 16 vCPUs (AMD EPYC).", "r²SCAN+rVV10 potentials and edges of a bulk crystal in our DFT code, 2 runs (2 to 5 atoms): 4 s each on 16 vCPUs (AMD EPYC).", "HSE06 band edges of a bulk crystal in our DFT code, 2 runs (2 to 5 atoms): 9 to 10 s each on 16 vCPUs (AMD EPYC, Intel Xeon).", "r²SCAN+rVV10 relaxation of a slab in our DFT code, 5 runs (60 to 160 atoms): 37 to 606 s each on 16 vCPUs (AMD EPYC, Intel Xeon).", "r²SCAN+rVV10 single point of a slab in our DFT code, 5 runs (60 to 160 atoms): 61 to 269 s each on 16 vCPUs (AMD EPYC, Intel Xeon)."]}